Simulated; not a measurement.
{"series": "Adsorption of compounds of S on hydroxylated monoclinic ZrO₂(-111), with 4.5 bridging OH per nm²", "what_changes": "the ligands", "about": "These values are gathered from the members' own records, and the series may have further members that aren't given here. A pair of members is compared in the methods that have both. The methods disagree on it if two put it in opposite orders, each by more than any stated margin, and it's otherwise too close to tell if one is within that margin. Signs are counted likewise. A percentage is null where the mean size is within the margin. Agreement between methods doesn't show that they're right.", "quantities": [{"quantity": "adsorption energy, in eV", "methods_and_checks": ["Plane-wave PAW DFT, with one adsorbate in a periodic slab's cell. A learned potential proposed the poses, r²SCAN+rVV10 relaxed the best, and the other functionals took its lowest structure, which they relaxed again on metals and left as it was elsewhere, so another form may be lower in them. Each value is for the lowest structure found in which the adsorbate stays whole, counted from the clean slab and the free adsorbate, and is negative for binding. A member that reacted in every start, or in effect in its lowest structure, is missing. Reactions weren't searched for and no barrier was calculated, so a member with no remark on a lower product may be only metastable too. Members can also differ in their cell, as each one's coverage shows, and unlike surfaces in their slab's thickness and in how fully they're ended."], "members": [{"member": "SOCl2", "note": "0.8 per nm²; O bonded to the surface's Zr at 2.44 Å, hydrogen-bonded; the search also met a lower product of a reaction, at -2.93 eV in r²SCAN+rVV10; its class is unchecked against measurements", "r²SCAN+rVV10": -0.97, "rev-vdW-DF2": -0.81, "RPBE-D3": -0.58, "HSE06-D3": -1.02, "ωB97M-V": -0.98}, {"member": "SF4", "note": "0.8 per nm²; F bonded to the surface's Zr at 2.27 Å; the search also met a lower product of a reaction, at -1.48 eV in r²SCAN+rVV10; its class is unchecked against measurements", "r²SCAN+rVV10": -0.97, "rev-vdW-DF2": -0.84, "RPBE-D3": -0.6, "HSE06-D3": -0.84, "ωB97M-V": -0.91}, {"member": "SF6", "note": "0.8 per nm²; F bonded to the surface's Zr at 2.68 Å; its class is unchecked against measurements", "r²SCAN+rVV10": -0.42, "rev-vdW-DF2": -0.28, "RPBE-D3": -0.24, "HSE06-D3": -0.39, "ωB97M-V": -0.42}], "agreement": {"margin": 0.05, "all methods": {"on_each_member's_sign": {"agree": 3, "disagree": 0}, "on_each_pair's_order": {"agree": 2, "disagree": 0, "too_close_to_tell": 1}}, "rev-vdW-DF2 against r²SCAN+rVV10": {"on_each_member's_sign": {"agree": 3, "disagree": 0}, "on_each_pair's_order": {"agree": 2, "disagree": 0, "too_close_to_tell": 1}, "mean_difference": 0.143, "mean_absolute_difference_as_percent_of_the_mean_size": 18.2, "mean_absolute_difference_in_changes_between_members_as_percent_of_their_mean_size": 5.5}, "RPBE-D3 against r²SCAN+rVV10": {"on_each_member's_sign": {"agree": 3, "disagree": 0}, "on_each_pair's_order": {"agree": 2, "disagree": 0, "too_close_to_tell": 1}, "mean_difference": 0.313, "mean_absolute_difference_as_percent_of_the_mean_size": 39.8, "mean_absolute_difference_in_changes_between_members_as_percent_of_their_mean_size": 38.2}, "HSE06-D3 against r²SCAN+rVV10": {"on_each_member's_sign": {"agree": 3, "disagree": 0}, "on_each_pair's_order": {"agree": 2, "disagree": 0, "too_close_to_tell": 1}, "mean_difference": 0.0367, "mean_absolute_difference_as_percent_of_the_mean_size": 8.9, "mean_absolute_difference_in_changes_between_members_as_percent_of_their_mean_size": 32.7}, "ωB97M-V against r²SCAN+rVV10": {"on_each_member's_sign": {"agree": 3, "disagree": 0}, "on_each_pair's_order": {"agree": 2, "disagree": 0, "too_close_to_tell": 1}, "mean_difference": 0.0167, "mean_absolute_difference_as_percent_of_the_mean_size": 3.0, "mean_absolute_difference_in_changes_between_members_as_percent_of_their_mean_size": 12.7}}}]}